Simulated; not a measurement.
{"formula": "BaCa19", "space_group": "P4/mmm", "property": "plasma frequency and Fermi velocity", "method": {"name": "r²SCAN", "program": "The DFT code and BoltzTraP2 26.3.1", "known_error": "In our tests on 28 metals, its plasma frequencies missed the measured ones by 13% in the median and were mostly too high, most of all in the magnets Fe and FeSn, at 1.7 and 2.6 times the measured."}, "notes": ["BoltzTraP2 interpolated the bands from 3125 irreducible k-points. The sums over the Fermi surface are at 300 K, without spin–orbit coupling. The plasma frequency is Drude's, unscreened. All electrons are taken to have one mean free path λ, which isn't calculated. Correlations that make electrons heavier are left out."], "structure": {"cell": {"a": 5.615, "c": 28.013}, "sites": [["Ba", "1a", 0, 0, 0], ["Ca", "1c", 0.5, 0.5, 0], ["Ca", "2e", 0, 0.5, 0.5], ["Ca", "2g", 0, 0, 0.2052], ["Ca", "2g", 0, 0, 0.4017], ["Ca", "2h", 0.5, 0.5, 0.2058], ["Ca", "2h", 0.5, 0.5, 0.4017], ["Ca", "4i", 0, 0.5, 0.1074], ["Ca", "4i", 0, 0.5, 0.3036]], "relaxed_in": "r²SCAN", "starting_structure": "a guess, made by putting other elements into another crystal's structure, and relaxing or resizing it with learned potentials"}, "values": {"plasma_frequency_eV": 2.76, "rms_fermi_velocity_1e5_m_per_s": 3.11, "resistivity_times_mean_free_path_1e-16_ohm_m2": 22.0, "lowest_plasma_frequency_eV": 2.22, "highest_plasma_frequency_eV": 3.0, "resistivity_times_mean_free_path_along_best_axis_1e-16_ohm_m2": 19.2, "resistivity_times_mean_free_path_along_worst_axis_1e-16_ohm_m2": 30.7}, "ground_state": {"method": "r²SCAN", "program": "dft", "energy_above_hull_meV_per_atom": 9, "magnetic_order": "none"}, "notes_on_the_results": {"notes": ["The plasma frequency is 3.00 eV in the ab plane and 2.22 along c, with a root mean square of 2.76. On their own k-mesh, these sums have 1.33 states per eV and atom at the Fermi level.", "The resistivity times λ is 19.2 × 10⁻¹⁶ Ω m² in the ab plane and 30.7 along c, with a harmonic mean of 22.0."]}, "run_times": {"this_property": ["r²SCAN single point with band energies, 15 runs (20 atoms, 50 k-points): from 16 s (bands at 20 k-points) to 3.5 min (bands at 1,042 k-points) on 16 vCPUs (AMD EPYC), summing to 28 min.", "BoltzTraP2, band interpolation and Boltzmann transport, 7 runs (20 atoms, 22 bands): from 6 s (20 irreducible k-points) to 77 s (3,125 irreducible k-points) on 4 vCPUs, summing to 2.2 min.", "Together these used 7.5 vCPU-hours."]}}